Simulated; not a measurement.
{"material": "Cmc2₁ Gd₃GaO₆(110) on Cmc2₁ Si₂N₂O(110)", "family": "junctions of semiconductors and insulators", "design": {"substrate": "Si2N2O", "film": "Gd3GaO6", "fit": 1}, "method": "One abrupt interface between two stoichiometric slabs in vacuum, at 0 K, with the film strained to the substrate. Indices are on the axes of each space group's standard setting. Each crystal was relaxed beforehand in r²SCAN+rVV10 in VASP. The learned potential PET-MAD ranked its faces and endings, and with D3 chose the arrangement, and but for magnetic metals and some other magnets set the film's thinning and inner displacements and each slab's far face, which DFT holds as they are. r²SCAN+rVV10 in our DFT code (PAW, 480 eV, dipole correction) relaxed up to 6 Å on each side of the interface, and the same atoms of each slab alone, for up to three pairs of endings. The values are those of the pair with the highest work of separation less the cost of its two cuts, which is the potential's less what the bare slabs gain in DFT. Band edges are those of the unstrained bulk crystals in HSE06, plus any spin–orbit shift from r²SCAN in VASP, lined up by the atoms' potentials in each slab's middle, and followed to the interface along any field there.", "check_against_measurements": {"summary": "The valence offsets were compared with published measurements on 103 pairs, whatever face was measured, and the conduction offsets on 40, many of them derived from measured gaps. They were 0.91 and 0.93 eV off (root mean square). Half of the valence offsets were within 0.38 eV, but 19 missed by over 1 eV, and the worst by 3.9 eV. Sorted afterwards, those with a face that is said to be made neutral by a partly filled plane, or with a warning of a field, did no better than predicting no change, and those with a gap of over 6 eV were about 1.2 eV off. The work and the dipole are unchecked. About a fifth of the library was added after this comparison: most of its magnets, ordered alloys and semimetals, every crystal of over 24 atoms, and those with Pr, Nd or a noble gas.", "properties": {"valence offset": {"bar": "missed, with a mean error in a change of 0.92 eV, against a bar of 0.35 and 1.76 for predicting no change", "least_change_taken_as_resolved": "0.95 eV"}, "conduction offset": {"bar": "missed, with a mean error in a change of 0.70 eV, against a bar of 0.35 and 1.42 for predicting no change", "least_change_taken_as_resolved": "0.95 eV"}}}, "known_limit": "Where our DFT code holds a lanthanide's 4f shell in the core, it uses pslibrary's PAW files with an added f projector. That projector was set by agreement with VASP, so a repeat in VASP isn't wholly independent.", "warnings": ["The 4f electrons of Gd are held in the core, as for a trivalent atom, by pslibrary's PAW files with an added f projector that was set by agreement with VASP.", "Nothing tests how far the two crystals would react in time, or whether this interface could be grown. Other faces, endings or oxygen contents can give very different values."], "caution": "Some of these results are doubtful; see the notes after them.", "substrate": {"formula": "Si2N2O", "space_group": "Cmc2_1", "lattice_lengths_A": [8.874, 5.489, 4.849], "face": "(110)", "cells_in_the_ending": 1, "outer_planes_before_relaxing": "SiN, O at 0.6 Å, N at 1.2 Å, Si₂ at 1.6 Å", "on_the_relaxed_bare_face": "each element's outermost atom lies at a depth of 0.0 Å for N, 0.4 Å for Si and 0.5 Å for O", "hse06_gap_eV": 6.65, "r2scan_rvv10_gap_without_spin_orbit_coupling_eV": 5.54, "spin_orbit_coupling_included": false, "bare_ionisation_energy_eV": 7.83, "bare_electron_affinity_eV": 1.18}, "film": {"formula": "Gd3GaO6", "space_group": "Cmc2_1", "lattice_lengths_A": [8.907, 11.164, 5.448], "face": "(110)", "cells_in_the_ending": 1, "outer_planes_before_relaxing": "O, GdO at 0.4 Å, GaO at 1.2 Å, GdO at 1.9 Å", "on_the_relaxed_bare_face": "each element's outermost atom lies at a depth of 0.0 Å for O, 0.2 Å for Gd and 0.7 Å for Ga", "note": "The lattice lengths are the unstrained crystal's, and the bare levels the strained film's.", "hse06_gap_eV": 5.33, "r2scan_rvv10_gap_without_spin_orbit_coupling_eV": 4.24, "spin_orbit_coupling_included": true, "bare_ionisation_energy_eV": 6.1, "bare_electron_affinity_eV": 0.77}, "fit": "2 cells of Gd₃GaO₆(110) on 3 of Si₂N₂O(110), with [001] along [1-10], in 75.9 Å² and 240 atoms; the film is strained by +1.9% and −4.2% in the plane and +1.0% along its normal", "values": {"valence_offset_eV": -0.51, "conduction_offset_eV": -1.84, "work_of_separation_J_per_m2": 2.25, "shortest_distance_across_A": 1.59, "interface_dipole_eV": -2.24, "alignment": "staggered (type II), with the lower conduction edge in Gd₃GaO₆ and the higher valence edge in Si₂N₂O"}, "standard_errors": {}, "definitions": {"valence_offset_eV": "The film's valence edge less the substrate's.", "conduction_offset_eV": "The film's conduction edge less the substrate's.", "work_of_separation_J_per_m2": "The energy to part the interface into two relaxed slabs, with the film still strained.", "shortest_distance_across_A": "The shortest distance between an atom of the substrate and one of the film.", "interface_dipole_eV": "How far joining raises the film's levels against the substrate's, from where a common vacuum level puts them."}, "search": ["the learned potential PET-MAD, with D3's dispersion, relaxed 32 placings, and has a work of separation of 2.27 J/m² for this one", "Si₂N₂O ends, before relaxing and in one cell of its face, in SiN, O at 0.6 Å, N at 1.2 Å, Si₂ at 1.6 Å", "Gd₃GaO₆ ends, before relaxing and in one cell of its face, in O, GdO at 0.4 Å, GaO at 1.2 Å, GdO at 1.9 Å", "the potential has no spin, and was given Y in place of Gd"], "other_endings": [], "bonding": "shortest distance across 1.59 Å (O–Si, the film's atom first); contacts within 1.17 times their covalent radii and 0.7 Å of both atoms' shortest: O–Si 4.0 per nm² at 1.59–1.69 Å, Ga–N 1.3 per nm² at 1.92 Å, Gd–N 4.0 per nm² at 2.39–3.04 Å, Gd–O 1.3 per nm² at 2.76 Å", "structure": {"cell_A": [[0.0, 5.217, 0.0], [-14.547, 0.0, 0.0], [0.0, 0.0, 51.84]], "symbols": "N Si O N Si Si N O Si N N Si O N Si Si N O Si N N Si O N Si Si N O Si N N Si O N Si Si N O Si N N Si O N Si Si N O Si N N Si O N Si Si N O Si N N Si O N Si Si N O Si N N Si O N Si Si N O Si N N Si O N Si Si N O Si N N Si O N Si Si N O Si N N Si O N Si Si N O Si N N Si O N Si Si N O Si N O Gd O Ga O Gd O O Gd O O Gd O O Gd O Ga O Gd O O Gd O Ga O Gd O O Gd O O Gd O O Gd O Ga O Gd O O Gd O Ga O Gd O O Gd O O Gd O O Gd O Ga O Gd O O Gd O Ga O Gd O O Gd O O Gd O O Gd O Ga O Gd O O Gd O Ga O Gd O O Gd O O Gd O O Gd O Ga O Gd O O Gd O Ga O Gd O O Gd O O Gd O O Gd O Ga O Gd O", "substrate_atoms": 120, "positions_from_the_learned_potential_A": [[-8.97, 2.26, 6.7], [-7.47, 2.62, 7.11], [-6.88, 4.1, 7.22], [-6.52, 1.46, 7.85], [-4.82, 1.68, 8.1], [-7.27, 0.01, 8.37], [-8.95, 0.19, 8.66], [-9.48, 2.77, 9.33], [-4.85, 4.31, 9.78], [-6.53, 4.71, 9.84], [-8.95, 4.51, 11.32], [-7.28, 4.88, 11.38], [-7.02, 1.17, 11.91], [-6.52, 3.77, 12.47], [-4.85, 4.01, 12.79], [-7.27, 2.33, 13.03], [-8.95, 2.56, 13.34], [-9.44, 5.16, 13.9], [-4.85, 1.45, 14.44], [-6.52, 1.84, 14.5], [-8.95, 1.61, 15.98], [-7.27, 1.99, 16.05], [-7.02, 3.5, 16.58], [-6.52, 0.89, 17.14], [-4.85, 1.12, 17.46], [-7.27, 4.66, 17.7], [-8.95, 4.89, 18.01], [-9.44, 2.27, 18.57], [-4.86, 3.79, 19.11], [-6.53, 4.16, 19.18], [-8.94, 3.89, 20.65], [-7.28, 4.29, 20.74], [-7.03, 0.58, 21.27], [-6.52, 3.17, 21.83], [-4.85, 3.37, 22.09], [-7.25, 1.69, 22.45], [-8.93, 1.95, 22.72], [-9.47, 4.56, 23.22], [-4.78, 0.81, 23.7], [-6.4, 1.23, 23.85], [-4.12, 2.26, 6.7], [-2.62, 2.62, 7.11], [-2.03, 4.1, 7.22], [-1.67, 1.46, 7.85], [-14.52, 1.68, 8.1], [-2.42, 0.01, 8.37], [-4.1, 0.19, 8.66], [-4.63, 2.77, 9.33], [-0.0, 4.31, 9.78], [-1.68, 4.71, 9.84], [-4.1, 4.51, 11.32], [-2.43, 4.88, 11.38], [-2.17, 1.17, 11.91], [-1.68, 3.77, 12.47], [-0.0, 4.01, 12.79], [-2.43, 2.33, 13.03], [-4.1, 2.56, 13.34], [-4.59, 5.16, 13.9], [-0.0, 1.45, 14.44], [-1.68, 1.84, 14.5], [-4.1, 1.61, 15.98], [-2.43, 1.99, 16.05], [-2.17, 3.5, 16.58], [-1.68, 0.89, 17.14], [-0.0, 1.12, 17.46], [-2.43, 4.66, 17.7], [-4.1, 4.89, 18.01], [-4.59, 2.27, 18.57], [-14.55, 3.78, 19.1], [-1.67, 4.17, 19.15], [-4.11, 3.99, 20.66], [-2.42, 4.34, 20.69], [-2.08, 0.61, 21.23], [-1.68, 3.23, 21.75], [-0.01, 3.45, 22.09], [-2.41, 1.79, 22.31], [-4.1, 1.89, 22.51], [-4.56, 4.41, 23.4], [-0.11, 0.94, 23.69], [-1.72, 1.44, 23.81], [-13.82, 2.26, 6.7], [-12.32, 2.62, 7.11], [-11.73, 4.1, 7.22], [-11.37, 1.46, 7.85], [-9.67, 1.68, 8.1], [-12.12, 0.01, 8.37], [-13.8, 0.19, 8.66], [-14.33, 2.77, 9.33], [-9.7, 4.31, 9.78], [-11.38, 4.71, 9.84], [-13.8, 4.51, 11.32], [-12.13, 4.88, 11.38], [-11.87, 1.17, 11.91], [-11.37, 3.77, 12.47], [-9.7, 4.01, 12.79], [-12.12, 2.33, 13.03], [-13.8, 2.56, 13.34], [-14.29, 5.16, 13.9], [-9.7, 1.45, 14.44], [-11.37, 1.84, 14.5], [-13.8, 1.61, 15.98], [-12.12, 1.99, 16.05], [-11.87, 3.5, 16.58], [-11.37, 0.89, 17.14], [-9.7, 1.12, 17.46], [-12.12, 4.66, 17.7], [-13.8, 4.89, 18.01], [-14.29, 2.27, 18.57], [-9.69, 3.78, 19.11], [-11.37, 4.16, 19.16], [-13.79, 3.93, 20.63], [-12.11, 4.29, 20.71], [-11.92, 0.6, 21.22], [-11.37, 3.18, 21.78], [-9.69, 3.38, 22.13], [-12.09, 1.73, 22.38], [-13.78, 2.05, 22.7], [-14.36, 4.61, 23.23], [-9.78, 0.83, 23.76], [-11.39, 1.3, 23.85], [-5.19, 4.3, 45.14], [-7.27, 4.97, 44.9], [-9.25, 4.17, 44.92], [-10.86, 4.94, 44.45], [-10.74, 1.5, 44.11], [-5.3, 2.59, 43.51], [-7.3, 1.4, 43.64], [-7.09, 3.93, 43.06], [-9.09, 2.76, 42.99], [-11.03, 4.03, 42.74], [-5.19, 1.41, 41.63], [-7.24, 0.19, 41.45], [-9.18, 1.38, 41.24], [-8.89, 3.99, 40.94], [-10.79, 5.16, 40.82], [-5.58, 4.18, 40.22], [-5.42, 2.37, 40.09], [-6.93, 1.47, 39.47], [-8.91, 2.57, 39.32], [-11.37, 1.6, 39.01], [-10.57, 4.21, 38.42], [-5.74, 5.15, 38.11], [-7.73, 4.08, 37.97], [-9.25, 4.98, 37.35], [-9.04, 1.56, 37.2], [-11.12, 2.53, 36.63], [-5.78, 1.37, 36.44], [-5.45, 3.98, 36.21], [-7.43, 2.8, 35.93], [-9.5, 4.07, 35.75], [-10.83, 1.45, 34.65], [-5.61, 0.18, 34.48], [-7.58, 1.37, 34.2], [-7.27, 3.98, 33.97], [-9.19, 5.18, 33.78], [-11.22, 4.19, 33.2], [-11.08, 2.37, 33.05], [-5.32, 1.47, 32.44], [-7.29, 2.57, 32.29], [-9.76, 1.6, 31.97], [-8.95, 4.21, 31.39], [-11.39, 5.15, 31.08], [-6.12, 4.08, 30.94], [-7.64, 4.99, 30.34], [-7.43, 1.57, 30.19], [-9.52, 2.52, 29.68], [-11.4, 1.36, 29.53], [-11.13, 3.95, 29.23], [-5.79, 2.84, 28.95], [-7.93, 4.08, 28.74], [-9.24, 1.46, 27.73], [-11.21, 0.06, 27.54], [-5.96, 1.51, 27.18], [-5.6, 4.15, 27.1], [-7.59, 0.06, 26.9], [-9.15, 0.88, 25.27], [-9.26, 2.52, 26.16], [-10.7, 3.56, 26.15], [-5.82, 2.84, 25.44], [-7.82, 3.47, 25.68], [-12.47, 4.3, 45.14], [-14.54, 4.97, 44.9], [-1.98, 4.17, 44.92], [-3.59, 4.94, 44.45], [-3.46, 1.5, 44.11], [-12.57, 2.59, 43.51], [-0.03, 1.4, 43.64], [-14.36, 3.93, 43.06], [-1.82, 2.76, 42.99], [-3.76, 4.03, 42.74], [-12.46, 1.41, 41.63], [-14.52, 0.19, 41.45], [-1.9, 1.38, 41.24], [-1.61, 3.99, 40.94], [-3.52, 5.16, 40.82], [-12.86, 4.18, 40.22], [-12.69, 2.37, 40.09], [-14.21, 1.47, 39.47], [-1.63, 2.57, 39.32], [-4.1, 1.6, 39.01], [-3.3, 4.21, 38.42], [-13.01, 5.15, 38.11], [-0.46, 4.08, 37.97], [-1.97, 4.98, 37.35], [-1.77, 1.56, 37.2], [-3.85, 2.53, 36.63], [-13.05, 1.37, 36.44], [-12.73, 3.98, 36.21], [-0.16, 2.8, 35.93], [-2.23, 4.07, 35.75], [-3.56, 1.45, 34.65], [-12.89, 0.18, 34.48], [-0.31, 1.37, 34.2], [-14.54, 3.98, 33.97], [-1.91, 5.18, 33.78], [-3.95, 4.19, 33.2], [-3.8, 2.37, 33.05], [-12.59, 1.47, 32.44], [-0.02, 2.57, 32.29], [-2.48, 1.6, 31.97], [-1.68, 4.21, 31.39], [-4.12, 5.15, 31.08], [-13.39, 4.08, 30.94], [-0.35, 4.99, 30.37], [-0.21, 1.57, 30.12], [-2.22, 2.57, 29.52], [-4.11, 1.38, 29.38], [-3.81, 4.0, 29.2], [-13.06, 2.76, 28.93], [-0.69, 4.07, 28.8], [-2.03, 1.45, 27.22], [-3.96, 0.23, 27.44], [-12.83, 1.41, 27.26], [-13.15, 4.01, 27.03], [-0.46, 5.08, 26.86], [-2.3, 3.95, 26.03], [-2.32, 2.22, 25.48], [-4.09, 1.28, 25.16], [-12.56, 2.61, 25.46], [-14.17, 1.06, 25.2]], "relaxed_positions_A": [[-8.97, 2.26, 6.7], [-7.47, 2.62, 7.11], [-6.88, 4.1, 7.22], [-6.52, 1.46, 7.85], [-4.82, 1.68, 8.1], [-7.27, 0.01, 8.37], [-8.95, 0.19, 8.66], [-9.48, 2.77, 9.33], [-4.85, 4.31, 9.78], [-6.53, 4.71, 9.84], [-8.95, 4.51, 11.32], [-7.28, 4.88, 11.38], [-7.02, 1.17, 11.91], [-6.52, 3.77, 12.47], [-4.85, 4.01, 12.79], [-7.27, 2.33, 13.03], [-8.95, 2.56, 13.34], [-9.44, 5.16, 13.9], [-4.85, 1.45, 14.44], [-6.52, 1.84, 14.5], [-8.95, 1.61, 15.98], [-7.27, 1.99, 16.05], [-7.02, 3.5, 16.58], [-6.52, 0.89, 17.14], [-4.85, 1.12, 17.46], [-7.27, 4.66, 17.7], [-8.95, 4.89, 18.01], [-9.44, 2.27, 18.57], [-4.86, 3.79, 19.1], [-6.53, 4.16, 19.18], [-8.95, 3.89, 20.66], [-7.28, 4.29, 20.74], [-7.03, 0.58, 21.28], [-6.53, 3.18, 21.85], [-4.85, 3.37, 22.08], [-7.25, 1.68, 22.47], [-8.93, 1.96, 22.75], [-9.45, 4.56, 23.25], [-4.78, 0.81, 23.7], [-6.4, 1.2, 23.87], [-4.12, 2.26, 6.7], [-2.62, 2.62, 7.11], [-2.03, 4.1, 7.22], [-1.67, 1.46, 7.85], [-14.52, 1.68, 8.1], [-2.42, 0.01, 8.37], [-4.1, 0.19, 8.66], [-4.63, 2.77, 9.33], [-0.0, 4.31, 9.78], [-1.68, 4.71, 9.84], [-4.1, 4.51, 11.32], [-2.43, 4.88, 11.38], [-2.17, 1.17, 11.91], [-1.68, 3.77, 12.47], [-0.0, 4.01, 12.79], [-2.43, 2.33, 13.03], [-4.1, 2.56, 13.34], [-4.59, 5.16, 13.9], [-0.0, 1.45, 14.44], [-1.68, 1.84, 14.5], [-4.1, 1.61, 15.98], [-2.43, 1.99, 16.05], [-2.17, 3.5, 16.58], [-1.68, 0.89, 17.14], [-0.0, 1.12, 17.46], [-2.43, 4.66, 17.7], [-4.1, 4.89, 18.01], [-4.59, 2.27, 18.57], [-14.55, 3.78, 19.1], [-1.68, 4.16, 19.16], [-4.11, 3.99, 20.66], [-2.42, 4.34, 20.69], [-2.08, 0.61, 21.24], [-1.68, 3.23, 21.77], [-0.01, 3.45, 22.1], [-2.42, 1.78, 22.31], [-4.11, 1.89, 22.52], [-4.55, 4.4, 23.39], [-0.11, 0.93, 23.7], [-1.72, 1.43, 23.82], [-13.82, 2.26, 6.7], [-12.32, 2.62, 7.11], [-11.73, 4.1, 7.22], [-11.37, 1.46, 7.85], [-9.67, 1.68, 8.1], [-12.12, 0.01, 8.37], [-13.8, 0.19, 8.66], [-14.33, 2.77, 9.33], [-9.7, 4.31, 9.78], [-11.38, 4.71, 9.84], [-13.8, 4.51, 11.32], [-12.13, 4.88, 11.38], [-11.87, 1.17, 11.91], [-11.37, 3.77, 12.47], [-9.7, 4.01, 12.79], [-12.12, 2.33, 13.03], [-13.8, 2.56, 13.34], [-14.29, 5.16, 13.9], [-9.7, 1.45, 14.44], [-11.37, 1.84, 14.5], [-13.8, 1.61, 15.98], [-12.12, 1.99, 16.05], [-11.87, 3.5, 16.58], [-11.37, 0.89, 17.14], [-9.7, 1.12, 17.46], [-12.12, 4.66, 17.7], [-13.8, 4.89, 18.01], [-14.29, 2.27, 18.57], [-9.69, 3.78, 19.11], [-11.37, 4.16, 19.16], [-13.8, 3.94, 20.64], [-12.11, 4.3, 20.71], [-11.91, 0.62, 21.19], [-11.38, 3.2, 21.81], [-9.69, 3.39, 22.15], [-12.1, 1.73, 22.37], [-13.79, 2.03, 22.69], [-14.35, 4.58, 23.28], [-9.79, 0.84, 23.77], [-11.41, 1.29, 23.84], [-5.2, 4.35, 45.24], [-7.28, 5.02, 44.99], [-9.26, 4.22, 45.01], [-10.87, 4.99, 44.54], [-10.74, 1.55, 44.2], [-5.31, 2.64, 43.6], [-7.31, 1.45, 43.73], [-7.1, 3.98, 43.15], [-9.1, 2.81, 43.08], [-11.04, 4.08, 42.83], [-5.19, 1.46, 41.73], [-7.25, 0.24, 41.54], [-9.18, 1.43, 41.33], [-8.89, 4.04, 41.03], [-10.8, 5.21, 40.91], [-5.59, 4.23, 40.31], [-5.42, 2.42, 40.18], [-6.94, 1.52, 39.56], [-8.91, 2.62, 39.41], [-11.38, 1.65, 39.1], [-10.57, 4.26, 38.52], [-5.74, 5.2, 38.21], [-7.74, 4.13, 38.06], [-9.25, 5.03, 37.44], [-9.05, 1.61, 37.29], [-11.13, 2.58, 36.72], [-5.78, 1.42, 36.54], [-5.46, 4.03, 36.31], [-7.44, 2.85, 36.02], [-9.51, 4.12, 35.84], [-10.84, 1.5, 34.74], [-5.62, 0.23, 34.57], [-7.59, 1.42, 34.29], [-7.28, 4.03, 34.06], [-9.19, 5.23, 33.87], [-11.23, 4.24, 33.29], [-11.08, 2.42, 33.14], [-5.32, 1.52, 32.53], [-7.3, 2.62, 32.38], [-9.76, 1.65, 32.06], [-8.96, 4.26, 31.48], [-11.4, 5.2, 31.17], [-6.12, 4.13, 31.03], [-7.65, 5.03, 30.41], [-7.41, 1.61, 30.25], [-9.52, 2.58, 29.73], [-11.4, 1.41, 29.56], [-11.14, 4.01, 29.28], [-5.8, 2.88, 28.98], [-7.95, 4.16, 28.79], [-9.19, 1.55, 27.76], [-11.17, 0.14, 27.53], [-5.9, 1.56, 27.17], [-5.62, 4.18, 27.15], [-7.58, 0.13, 26.89], [-9.22, 0.89, 25.31], [-9.25, 2.56, 26.15], [-10.69, 3.58, 26.16], [-5.75, 2.93, 25.4], [-7.79, 3.47, 25.69], [-12.47, 4.35, 45.24], [-14.55, 5.02, 44.99], [-1.99, 4.22, 45.01], [-3.59, 4.99, 44.54], [-3.47, 1.55, 44.2], [-12.58, 2.64, 43.6], [-0.04, 1.45, 43.73], [-14.37, 3.98, 43.15], [-1.82, 2.81, 43.08], [-3.76, 4.08, 42.83], [-12.46, 1.46, 41.73], [-14.52, 0.24, 41.54], [-1.91, 1.43, 41.33], [-1.62, 4.04, 41.03], [-3.52, 5.21, 40.91], [-12.86, 4.23, 40.31], [-12.7, 2.42, 40.18], [-14.21, 1.52, 39.56], [-1.64, 2.62, 39.41], [-4.1, 1.65, 39.1], [-3.3, 4.26, 38.52], [-13.02, 5.2, 38.21], [-0.47, 4.13, 38.06], [-1.98, 5.03, 37.44], [-1.78, 1.61, 37.29], [-3.85, 2.58, 36.72], [-13.06, 1.42, 36.54], [-12.73, 4.03, 36.31], [-0.16, 2.85, 36.02], [-2.24, 4.12, 35.84], [-3.57, 1.5, 34.74], [-12.89, 0.23, 34.57], [-0.31, 1.42, 34.29], [-14.55, 4.03, 34.06], [-1.92, 5.23, 33.87], [-3.95, 4.24, 33.29], [-3.81, 2.42, 33.14], [-12.6, 1.52, 32.53], [-0.03, 2.62, 32.38], [-2.49, 1.65, 32.06], [-1.69, 4.26, 31.48], [-4.13, 5.2, 31.17], [-13.4, 4.13, 31.03], [-0.36, 5.03, 30.44], [-0.19, 1.6, 30.2], [-2.22, 2.59, 29.58], [-4.12, 1.42, 29.44], [-3.82, 4.05, 29.26], [-13.06, 2.82, 28.94], [-0.7, 4.14, 28.85], [-2.01, 1.53, 27.24], [-3.95, 0.27, 27.48], [-12.79, 1.5, 27.22], [-13.15, 4.09, 27.06], [-0.52, 5.07, 26.83], [-2.37, 3.96, 26.02], [-2.33, 2.22, 25.46], [-4.08, 1.25, 25.16], [-12.59, 2.71, 25.41], [-14.17, 1.08, 25.2]], "largest_force_eV_per_A": 0.051}, "notes_on_the_results": {"warnings": ["The joined cell has rearranged, moving an atom of O in Gd₃GaO₆ by 2.2 Å, and another search could end elsewhere.", "The crystals have begun to react or mix, and the values include that. These atoms have lost at least half of their shortest bonds to their own crystal, and are bonded to the other: 1 O of Gd₃GaO₆ (from Ga to Si)."]}, "run_times": ["structure search with the learned potential PET-MAD and D3 (240 atoms): 1,071 s on 16 vCPUs (Intel Xeon).", "r²SCAN+rVV10 potentials and edges of a bulk crystal in our DFT code (10 atoms): 12 s on 16 vCPUs (AMD EPYC).", "HSE06 band edges of a bulk crystal in our DFT code (10 atoms): 7 s on 16 vCPUs (AMD EPYC).", "r²SCAN+rVV10 potentials and edges of a bulk crystal in our DFT code (20 atoms): 8 s on 16 vCPUs (AMD EPYC).", "HSE06 band edges of a bulk crystal in our DFT code (20 atoms): 67 s on 60 vCPUs (AMD EPYC).", "r²SCAN+rVV10 relaxation of a slab in our DFT code, 4 runs (120 to 240 atoms): 472 to 6,770 s each on 16 vCPUs (AMD EPYC, Intel Xeon).", "r²SCAN+rVV10 single point of a slab in our DFT code, 2 runs (120 to 240 atoms): 179 to 1,174 s each on 16 vCPUs (AMD EPYC).", "r²SCAN+rVV10 relaxation of a slab in our DFT code (120 atoms): 60 s on 16 vCPUs (AMD EPYC).", "r²SCAN+rVV10 single point of a slab in our DFT code (120 atoms): 29 s on 16 vCPUs (AMD EPYC)."]}